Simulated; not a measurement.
{"formula": "Fr4ZnAs2", "space_group": "R-3m", "property": "Bader charges", "method": {"name": "r²SCAN+rVV10, with Bader's analysis of the density", "program": "our DFT code", "known_error": "In our tests on over 100 crystals, our DFT code's and VASP's mean charges of an element differed by 0.01 e in the median, and by about 0.3 e at most, in perchlorates, where our DFT code's match a calculation with all the electrons."}, "notes": ["A Bader charge is not an oxidation state: in a salt it's usually smaller, and in an alloy it also counts how the atoms share the space.", "Our own script averages the atoms' charges, and gives any maximum of the density on a bond between two like atoms of a non-metal or metalloid to those atoms.", "The values leave out spin–orbit coupling.", "The remaining notes are on the crystal's structure and ground state.", "Nearly all the compounds of Fr from which the hull is built are copies of like elements' compounds, so a missing competing phase is likelier than usual."], "caution": "The crystal's structure or ground state is in some doubt; see the notes after the results.", "structure": {"cell": {"a": 6.3, "c": 28.289}, "sites": [["Fr", "6c", 0, 0, 0.2092], ["Fr", "6c", 0, 0, 0.3733], ["Zn", "3a", 0, 0, 0], ["As", "6c", 0, 0, 0.0808]], "relaxed_in": "r²SCAN+rVV10", "starting_structure": "a guess, made by putting other elements into another crystal's structure, with its cell estimated from like compounds, by learned potentials and a fit to DFT's volumes"}, "values": {"mean_charges_e": {"Fr": 0.68, "Zn": 0.06, "As": -1.4}, "mean_basin_volumes_Å3": {"Fr": 47.3, "Zn": 24.4, "As": 48.8}}, "ground_state": {"method": "r²SCAN+rVV10", "program": "our DFT code", "energy_above_hull_meV_per_atom": 0, "magnetic_order": "none"}, "notes_on_the_results": {"notes": ["The basins leave out 4% of the cell, where the density is under 0.001 electrons per bohr³.", "The remaining notes are on the crystal's structure and ground state.", "At its size, the gap in r²SCAN+rVV10 is typically 20 to 40% too narrow, by our tests, and can be under half the real one."]}, "run_times": {"this_property": ["Our DFT code, r²SCAN+rVV10 single point with Bader charges (7 atoms, 196 k-points): 80 s on 4 vCPUs (Intel Xeon)."]}}